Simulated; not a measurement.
{"material": "Fd-3m LaPt₂(111) on P2₁2₁2 As₂SO₆(001)", "family": "metals on semiconductors and insulators", "design": {"substrate": "As2SO6", "film": "LaPt2", "fit": 1}, "method": "One abrupt interface between two stoichiometric slabs in vacuum, at 0 K, with the film strained to the substrate. Indices are on the axes of each space group's standard setting. Each crystal was relaxed beforehand in r²SCAN+rVV10 in VASP. The learned potential PET-MAD ranked its faces and endings, and with D3 chose the arrangement, and but for magnetic metals and some other magnets set the film's thinning and inner displacements and each slab's far face, which DFT holds as they are. r²SCAN+rVV10 in our DFT code (PAW, 480 eV, dipole correction) relaxed up to 6 Å on each side of the interface, and the same atoms of each slab alone, for up to three pairs of endings. The values are those of the pair with the highest work of separation less the cost of its two cuts, which is the potential's less what the bare slabs gain in DFT. That pair's bare film is then compared, by its shape, with a table, made once beforehand, of the substrates that this library's calculations relaxed for the same cut of its face. Here the most like of them lies clearly above the lowest in a cell that tiles this one, of those with no more paired anions. So the film is also started from that lowest slab, strained to fit, and relaxed and run in the same way as the search's. It ends 0.24 J/m² lower, so the work of separation, the film's bare levels and the dipole are that film's. Band edges are those of the unstrained bulk crystals in HSE06, plus any spin–orbit shift, lined up by the atoms' potentials in each slab's middle, and followed to the interface along any field there. The spin–orbit shifts of As₂SO₆ are from r²SCAN in VASP.", "check_against_measurements": {"summary": "The barriers were compared with published measurements on 249 pairs, whatever face was measured and with a pair's two barriers related by its measured gap, and were 0.45 eV off for electrons and 0.53 for holes (root mean square), with the largest misses on wide gaps. Their differences between two substrates under one metal beat predicting none, though for electrons only narrowly without the gaps of over 5 eV, but those between two metals on one substrate didn't: they were 0.44 eV off against 0.38, though 70% of those measured at 0.2 eV or more had the right sign. The works were compared with those of 62 pairs, mostly from liquid drops on ceramics or glass and then raised by 28% (the median by which the solid metals' calculated surface energies exceed their liquids' measured surface tensions), and were 0.76 J/m² too high on average, most of all on nitrides, SiC and diamond, and their differences were worse than predicting none (1.04 against 0.54 J/m²). The dipole is unchecked. Where two metals' barriers were calculated to differ by 0.65 eV or more, the measured difference was typically a third of that, so a ranking of metals is the calculation's, and may not hold in real contacts. The 25 electron barriers that were calculated at 0.6 eV or less, with 1.5 eV or more for holes, were 0.5 eV too low on average. About a fifth of the library was added after this comparison: most of its magnets, ordered alloys and semimetals, every crystal of over 24 atoms, and those with Pr, Nd or a noble gas. Eleven electron barriers with those metals, seven of them Cr's, were then 0.77 eV off, or 0.43 without Cr on BN, which was 2.2 eV too low. Three more were stopped unfinished.", "properties": {"electron barrier": {"bar": "missed, with an error in a change of substrate of 0.63 eV, against a bar of 0.40 and 1.31 for predicting no change", "least_change_taken_as_resolved": "0.65 eV"}, "hole barrier": {"bar": "missed, with an error in a change of substrate of 0.80 eV, against a bar of 0.40 and 1.71 for predicting no change", "least_change_taken_as_resolved": "0.8 eV"}}, "failed": {"a barrier's change between two metals on one substrate": "an error of 0.44 eV, against a bar of 0.40 and 0.38 for predicting no change", "work of separation": "an error in a change of 1.04 J/m², against a bar of 0.45 and 0.54 for predicting no change"}}, "known_limit": "Against measurements of liquid metals on crystals with a gap, this method's works of separation did worse than predicting no change. They are those of ideal, clean faces, and can be many times the measured ones, above all on diamond, SiC and nitrides.", "warnings": ["Nothing tests how far the two crystals would react in time, or whether this interface could be grown. Other faces, endings or oxygen contents can give very different values."], "caution": "Some of these results are doubtful; see the notes after them.", "substrate": {"formula": "As2SO6", "space_group": "P2_12_12", "lattice_lengths_A": [4.614, 11.477, 4.665], "face": "(001)", "cells_in_the_ending": 1, "outer_planes_before_relaxing": "O₂, As₂S at 0.8 Å, O₂ at 1.1 Å, O₄ at 1.7 Å", "on_the_relaxed_bare_face": "each element's outermost atom lies at a depth of 0.0 Å for O, 0.8 Å for S and 0.8 Å for As", "hse06_gap_eV": 5.72, "r2scan_rvv10_gap_without_spin_orbit_coupling_eV": 4.84, "spin_orbit_coupling_included": true, "bare_ionisation_energy_eV": 7.84, "bare_electron_affinity_eV": 2.12}, "film": {"formula": "LaPt2", "space_group": "Fd-3m", "lattice_lengths_A": [7.801, 7.801, 7.801], "face": "(111)", "cells_in_the_ending": 1, "outer_planes_before_relaxing": "Pt, La at 0.6 Å, Pt₃ at 2.3 Å", "on_the_relaxed_bare_face": "each element's outermost atom lies at a depth of 0.0 Å for La and 0.2 Å for Pt", "note": "The lattice lengths are the unstrained crystal's, and the bare levels the strained film's.", "bare_work_function_eV": 3.14}, "fit": "4 cells of LaPt₂(111) on 2 of As₂SO₆(001), with [1-21] along [100], in 105.9 Å² and 216 atoms; the film is strained by +4.0% and −3.4% in the plane and +0.0% along its normal", "values": {"electron_barrier_eV": null, "hole_barrier_eV": null, "work_of_separation_J_per_m2": null, "shortest_distance_across_A": null, "interface_dipole_eV": null}, "standard_errors": {}, "definitions": {"electron_barrier_eV": "The substrate's conduction edge less the Fermi level.", "hole_barrier_eV": "The Fermi level less the substrate's valence edge.", "work_of_separation_J_per_m2": "The energy to part the interface into two relaxed slabs, with the film still strained.", "shortest_distance_across_A": "The shortest distance between an atom of the substrate and one of the film.", "interface_dipole_eV": "How far joining raises the film's levels against the substrate's, from where a common vacuum level puts them."}, "search": ["As₂SO₆ ends, before relaxing and in one cell of its face, in O₂, As₂S at 0.8 Å, O₂ at 1.1 Å, O₄ at 1.7 Å", "LaPt₂ ends, before relaxing and in one cell of its face, in Pt, La at 0.6 Å, Pt₃ at 2.3 Å"], "other_endings": [], "bonding": null, "structure": {"cell_A": [[9.228, 0.0, 0.0], [0.0, 11.477, 0.0], [0.0, 0.0, 44.8]], "symbols": "O O S As As O O O O O O O O As As S O O O O S As As O O O O O O O O As As S O O O O S As As O O O O O O O O As As S O O O O S As As O O O O O O O O As As S O O O O S As As O O O O O O O O As As S O O O O S As As O O O O O O O O As As S O O O O S As As O O O O O O O O As As S O O O O S As As O O O O O O O O As As S O O La Pt Pt Pt La Pt La Pt Pt Pt La Pt La Pt Pt Pt La Pt La Pt Pt Pt La Pt La Pt Pt Pt La Pt La Pt Pt Pt La Pt La Pt Pt Pt La Pt La Pt Pt Pt La Pt La Pt Pt Pt La Pt La Pt Pt Pt La Pt La Pt Pt Pt La Pt La Pt Pt Pt La Pt", "substrate_atoms": 144, "positions_from_the_learned_potential_A": [[2.85, 4.64, 6.53], [1.69, 6.8, 6.52], [2.29, 5.74, 7.28], [3.34, 2.29, 7.32], [1.27, 9.22, 7.32], [0.4, 2.79, 7.58], [4.21, 8.74, 7.58], [3.41, 6.27, 8.19], [1.24, 5.24, 8.29], [1.09, 10.94, 8.17], [3.56, 0.54, 8.14], [2.7, 2.99, 8.83], [1.91, 8.48, 8.81], [1.04, 3.54, 9.09], [3.58, 7.93, 9.07], [0.0, 0.01, 9.1], [0.57, 1.08, 9.89], [4.02, 10.43, 9.88], [2.89, 4.67, 11.2], [1.73, 6.8, 11.19], [2.31, 5.74, 11.97], [3.38, 2.21, 12.04], [1.23, 9.27, 12.04], [0.43, 2.75, 12.32], [4.18, 8.73, 12.32], [3.38, 6.26, 12.91], [1.23, 5.21, 12.91], [1.08, 10.95, 12.94], [3.54, 0.53, 12.94], [2.74, 2.99, 13.53], [1.87, 8.48, 13.53], [1.08, 3.53, 13.81], [3.54, 7.95, 13.81], [0.0, 0.0, 13.88], [0.58, 1.07, 14.66], [4.04, 10.41, 14.66], [2.88, 4.67, 15.86], [1.73, 6.81, 15.86], [2.31, 5.74, 16.64], [3.38, 2.21, 16.71], [1.23, 9.27, 16.71], [0.43, 2.75, 16.98], [4.18, 8.73, 16.98], [3.38, 6.26, 17.58], [1.23, 5.21, 17.58], [1.08, 10.95, 17.6], [3.54, 0.53, 17.6], [2.74, 2.99, 18.2], [1.87, 8.48, 18.2], [1.08, 3.53, 18.48], [3.54, 7.95, 18.48], [0.0, 0.0, 18.54], [0.58, 1.06, 19.34], [4.04, 10.41, 19.32], [2.99, 5.36, 20.76], [2.2, 7.59, 21.13], [1.82, 6.06, 21.23], [2.47, 2.61, 21.82], [1.14, 8.98, 21.7], [8.77, 2.19, 22.31], [4.17, 7.69, 23.32], [1.63, 5.85, 22.7], [0.6, 5.84, 20.5], [6.48, 9.84, 22.15], [2.97, 0.81, 22.24], [1.85, 3.0, 23.46], [1.68, 9.05, 23.4], [9.2, 2.93, 23.96], [2.77, 8.02, 24.64], [7.2, 10.62, 23.17], [8.63, 10.67, 22.93], [2.08, 0.24, 24.41], [7.46, 4.64, 6.53], [6.31, 6.8, 6.52], [6.91, 5.74, 7.28], [7.96, 2.29, 7.32], [5.88, 9.22, 7.32], [5.01, 2.79, 7.58], [8.82, 8.74, 7.58], [8.02, 6.27, 8.19], [5.86, 5.24, 8.29], [5.7, 10.94, 8.17], [8.17, 0.54, 8.14], [7.31, 2.99, 8.83], [6.53, 8.48, 8.81], [5.65, 3.54, 9.09], [8.19, 7.93, 9.07], [4.62, 0.01, 9.1], [5.19, 1.08, 9.89], [8.63, 10.43, 9.88], [7.5, 4.67, 11.2], [6.34, 6.8, 11.19], [6.92, 5.74, 11.97], [8.0, 2.21, 12.04], [5.84, 9.27, 12.04], [5.05, 2.75, 12.32], [8.79, 8.73, 12.32], [8.0, 6.26, 12.91], [5.84, 5.21, 12.91], [5.69, 10.95, 12.94], [8.15, 0.53, 12.94], [7.35, 2.99, 13.53], [6.49, 8.48, 13.53], [5.69, 3.53, 13.81], [8.15, 7.95, 13.81], [4.61, 0.0, 13.88], [5.19, 1.07, 14.66], [8.65, 10.41, 14.66], [7.5, 4.67, 15.86], [6.34, 6.81, 15.86], [6.92, 5.74, 16.64], [8.0, 2.21, 16.71], [5.84, 9.27, 16.71], [5.05, 2.75, 16.98], [8.79, 8.73, 16.98], [8.0, 6.26, 17.58], [5.84, 5.21, 17.58], [5.69, 10.95, 17.6], [8.15, 0.53, 17.6], [7.35, 2.99, 18.2], [6.49, 8.48, 18.2], [5.69, 3.53, 18.48], [8.15, 7.95, 18.48], [4.61, 0.0, 18.54], [5.2, 1.07, 19.32], [8.65, 10.41, 19.32], [7.3, 4.01, 20.8], [6.96, 6.42, 20.52], [7.0, 5.31, 21.41], [7.13, 2.09, 21.76], [5.38, 8.04, 22.14], [4.15, 3.15, 22.07], [8.86, 8.03, 21.98], [8.02, 5.46, 22.55], [5.63, 5.26, 22.11], [4.14, 10.65, 23.6], [6.63, 0.52, 23.17], [6.5, 2.98, 23.23], [6.63, 7.51, 23.37], [5.03, 3.96, 23.36], [8.4, 7.1, 23.39], [3.34, 0.4, 23.67], [4.12, 1.49, 24.3], [6.98, 10.12, 24.56], [7.63, 9.96, 38.28], [5.37, 2.8, 36.77], [5.34, 11.36, 36.77], [7.68, 1.32, 36.79], [7.66, 9.95, 35.01], [6.08, 1.34, 34.52], [4.5, 9.95, 33.97], [6.81, 11.38, 32.29], [6.8, 8.51, 32.28], [4.49, 1.32, 32.28], [4.45, 9.98, 30.6], [7.52, 9.94, 30.07], [5.91, 1.36, 29.37], [8.18, 8.54, 27.81], [8.19, 11.38, 27.81], [5.88, 9.98, 27.82], [6.05, 0.99, 25.66], [3.83, 9.67, 25.89], [7.63, 4.22, 38.28], [5.37, 8.54, 36.77], [5.34, 5.62, 36.77], [7.68, 7.06, 36.79], [7.66, 4.21, 35.01], [6.08, 7.07, 34.52], [4.5, 4.21, 33.97], [6.81, 5.64, 32.29], [6.8, 2.77, 32.28], [4.49, 7.06, 32.28], [4.34, 4.2, 30.53], [7.52, 4.26, 30.09], [5.96, 7.07, 29.46], [8.08, 2.68, 27.99], [8.14, 5.76, 27.84], [5.92, 4.28, 27.88], [5.85, 7.37, 25.75], [4.62, 4.53, 25.55], [3.01, 1.35, 38.28], [0.76, 5.67, 36.77], [0.73, 2.76, 36.77], [3.06, 4.19, 36.79], [3.04, 1.34, 35.01], [1.46, 4.21, 34.52], [9.11, 1.34, 33.97], [2.19, 2.77, 32.29], [2.18, 11.38, 32.28], [9.11, 4.19, 32.28], [9.12, 1.39, 30.6], [2.92, 1.4, 30.05], [1.25, 4.18, 28.83], [3.74, 0.09, 27.81], [3.63, 2.84, 27.74], [1.3, 1.26, 27.9], [1.86, 5.1, 24.92], [8.92, 1.56, 25.77], [3.01, 7.09, 38.28], [0.76, 11.41, 36.77], [0.73, 8.49, 36.77], [3.06, 9.93, 36.79], [3.04, 7.08, 35.01], [1.46, 9.94, 34.52], [9.11, 7.08, 33.97], [2.19, 8.51, 32.29], [2.18, 5.64, 32.28], [9.11, 9.93, 32.28], [9.16, 7.01, 30.55], [2.88, 6.96, 30.08], [1.32, 9.96, 29.13], [3.61, 5.68, 27.7], [3.67, 8.43, 28.07], [1.3, 7.1, 27.78], [0.39, 10.26, 25.25], [8.93, 7.15, 25.63]], "relaxed_positions_A": [[2.85, 4.64, 6.53], [1.69, 6.8, 6.52], [2.29, 5.74, 7.28], [3.34, 2.29, 7.32], [1.27, 9.22, 7.32], [0.4, 2.79, 7.58], [4.21, 8.74, 7.58], [3.41, 6.27, 8.19], [1.24, 5.24, 8.29], [1.09, 10.94, 8.17], [3.56, 0.54, 8.14], [2.7, 2.99, 8.83], [1.91, 8.48, 8.81], [1.04, 3.54, 9.09], [3.58, 7.93, 9.07], [0.0, 0.01, 9.1], [0.57, 1.08, 9.89], [4.02, 10.43, 9.88], [2.89, 4.67, 11.2], [1.73, 6.8, 11.19], [2.31, 5.74, 11.97], [3.38, 2.21, 12.04], [1.23, 9.27, 12.04], [0.43, 2.75, 12.32], [4.18, 8.73, 12.32], [3.38, 6.26, 12.91], [1.23, 5.21, 12.91], [1.08, 10.95, 12.94], [3.54, 0.53, 12.94], [2.74, 2.99, 13.53], [1.87, 8.48, 13.53], [1.08, 3.53, 13.81], [3.54, 7.95, 13.81], [0.0, 0.0, 13.88], [0.58, 1.07, 14.66], [4.04, 10.41, 14.66], [2.88, 4.67, 15.86], [1.73, 6.81, 15.86], [2.31, 5.74, 16.64], [3.38, 2.21, 16.71], [1.23, 9.27, 16.71], [0.43, 2.75, 16.98], [4.18, 8.73, 16.98], [3.38, 6.26, 17.58], [1.23, 5.21, 17.58], [1.08, 10.95, 17.6], [3.54, 0.53, 17.6], [2.74, 2.99, 18.2], [1.87, 8.48, 18.2], [1.08, 3.53, 18.48], [3.54, 7.95, 18.48], [0.0, 0.0, 18.54], [0.57, 1.08, 19.33], [4.04, 10.41, 19.32], [3.6, 5.66, 20.94], [2.46, 7.72, 21.26], [2.31, 6.17, 21.31], [2.58, 2.51, 21.78], [1.18, 9.05, 21.7], [8.83, 1.99, 22.3], [4.53, 7.79, 23.56], [2.0, 5.86, 22.77], [1.21, 5.75, 20.48], [6.24, 9.71, 22.15], [3.01, 0.71, 22.27], [1.87, 2.95, 23.35], [1.53, 9.21, 23.35], [9.17, 2.86, 23.9], [2.65, 7.75, 25.93], [7.02, 10.46, 23.14], [8.44, 10.53, 22.8], [2.0, 0.31, 24.44], [7.46, 4.64, 6.53], [6.31, 6.8, 6.52], [6.91, 5.74, 7.28], [7.96, 2.29, 7.32], [5.88, 9.22, 7.32], [5.01, 2.79, 7.58], [8.82, 8.74, 7.58], [8.02, 6.27, 8.19], [5.86, 5.24, 8.29], [5.7, 10.94, 8.17], [8.17, 0.54, 8.14], [7.31, 2.99, 8.83], [6.53, 8.48, 8.81], [5.65, 3.54, 9.09], [8.19, 7.93, 9.07], [4.62, 0.01, 9.1], [5.19, 1.08, 9.89], [8.63, 10.43, 9.88], [7.5, 4.67, 11.2], [6.34, 6.8, 11.19], [6.92, 5.74, 11.97], [8.0, 2.21, 12.04], [5.84, 9.27, 12.04], [5.05, 2.75, 12.32], [8.79, 8.73, 12.32], [8.0, 6.26, 12.91], [5.84, 5.21, 12.91], [5.69, 10.95, 12.94], [8.15, 0.53, 12.94], [7.35, 2.99, 13.53], [6.49, 8.48, 13.53], [5.69, 3.53, 13.81], [8.15, 7.95, 13.81], [4.61, 0.0, 13.88], [5.19, 1.07, 14.66], [8.65, 10.41, 14.66], [7.5, 4.67, 15.86], [6.34, 6.81, 15.86], [6.92, 5.74, 16.64], [8.0, 2.21, 16.71], [5.84, 9.27, 16.71], [5.05, 2.75, 16.98], [8.79, 8.73, 16.98], [8.0, 6.26, 17.58], [5.84, 5.21, 17.58], [5.69, 10.95, 17.6], [8.15, 0.53, 17.6], [7.35, 2.99, 18.2], [6.49, 8.48, 18.2], [5.69, 3.53, 18.48], [8.15, 7.95, 18.48], [4.61, 0.0, 18.54], [5.19, 1.08, 19.32], [8.64, 10.4, 19.31], [7.37, 3.75, 20.79], [7.1, 6.11, 20.36], [7.2, 5.11, 21.37], [7.2, 1.94, 21.73], [5.43, 7.8, 22.17], [4.23, 3.1, 22.06], [9.03, 7.85, 21.9], [8.32, 5.28, 22.35], [5.89, 5.14, 22.17], [3.99, 10.57, 23.73], [6.46, 0.36, 23.22], [6.57, 2.81, 23.23], [6.9, 7.33, 23.27], [5.14, 3.86, 23.38], [8.62, 7.0, 23.36], [3.28, 0.37, 23.74], [4.09, 1.45, 24.31], [6.93, 9.89, 24.53], [7.64, 10.08, 38.3], [5.38, 2.92, 36.79], [5.35, 11.48, 36.79], [7.69, 1.44, 36.81], [7.67, 10.07, 35.03], [6.09, 1.45, 34.54], [4.51, 10.06, 33.99], [6.82, 11.49, 32.31], [6.81, 8.62, 32.3], [4.5, 1.44, 32.3], [4.47, 10.11, 30.66], [7.54, 10.02, 30.06], [5.97, 1.47, 29.38], [8.19, 8.62, 27.77], [8.24, 11.47, 27.81], [5.94, 10.11, 27.86], [6.07, 1.11, 25.64], [4.0, 9.9, 25.88], [7.64, 4.34, 38.3], [5.38, 8.65, 36.79], [5.35, 5.74, 36.79], [7.69, 7.17, 36.81], [7.67, 4.33, 35.03], [6.09, 7.19, 34.54], [4.51, 4.32, 33.99], [6.82, 5.75, 32.31], [6.81, 2.89, 32.3], [4.5, 7.18, 32.3], [4.42, 4.35, 30.54], [7.5, 4.34, 30.1], [5.92, 7.22, 29.33], [8.15, 2.83, 27.97], [8.18, 5.81, 27.92], [5.94, 4.39, 27.91], [5.89, 7.63, 25.52], [4.77, 4.37, 25.56], [3.02, 1.47, 38.3], [0.77, 5.79, 36.79], [0.74, 2.87, 36.79], [3.07, 4.3, 36.81], [3.05, 1.46, 35.03], [1.47, 4.32, 34.54], [9.12, 1.46, 33.99], [2.2, 2.88, 32.31], [2.19, 11.49, 32.3], [9.12, 4.31, 32.3], [9.13, 1.52, 30.62], [2.95, 1.53, 30.07], [1.34, 4.38, 29.04], [3.76, 0.19, 27.88], [3.65, 2.95, 27.77], [1.33, 1.45, 27.94], [2.0, 4.91, 24.89], [8.99, 1.57, 25.77], [3.02, 7.21, 38.3], [0.77, 11.52, 36.79], [0.74, 8.61, 36.79], [3.07, 10.04, 36.81], [3.05, 7.2, 35.03], [1.47, 10.06, 34.54], [9.12, 7.19, 33.99], [2.2, 8.62, 32.31], [2.19, 5.76, 32.3], [9.12, 10.05, 32.3], [9.08, 7.15, 30.64], [2.89, 7.1, 30.09], [1.3, 10.09, 29.19], [3.65, 5.82, 27.54], [3.64, 8.7, 28.11], [1.26, 7.19, 27.9], [0.39, 10.13, 25.06], [9.1, 7.11, 25.62]], "largest_force_eV_per_A": 0.32}, "notes_on_the_results": {"warnings": ["The joined cell has rearranged, moving an atom of O in As₂SO₆ by 4.2 Å and an atom of La in LaPt₂ by 1.5 Å, and another search could end elsewhere.", "The crystals have begun to react or mix, and the values include that. These atoms have lost at least half of their shortest bonds to their own crystal, and are bonded to the other: 2 O of As₂SO₆ (from As to La), 1 As of As₂SO₆ (from O to Pt) and 2 La of LaPt₂ (from Pt to O).", "Alone, the slab of LaPt₂ has rearranged, moving an atom of La by 4.4 Å. Its bare levels are that slab's, and the work is measured against it.", "Relaxation hadn't settled in the joined cell (0.32 eV/Å).", "The joined cell is the search's own, and wasn't started again from the lower bare film, so it may not be the lowest. A lower one would have a higher work, and could have another line-up and dipole.", "The comparison with measurements had each search's own bare slabs and joined cell, so it doesn't test a work that is found this way."], "why_null": "Values of electron_barrier_eV, hole_barrier_eV, work_of_separation_J_per_m2, shortest_distance_across_A, interface_dipole_eV and bonding that aren't known to be sound are left out."}, "run_times": ["structure search with the learned potential PET-MAD and D3 (216 atoms): 824 s on 16 vCPUs (AMD EPYC).", "r²SCAN+rVV10 potentials and edges of a bulk crystal in our DFT code (18 atoms): 10 s on 16 vCPUs (Intel Xeon).", "HSE06 band edges of a bulk crystal in our DFT code (18 atoms): 16 s on 16 vCPUs (AMD EPYC).", "r²SCAN+rVV10 relaxation of a slab in our DFT code, 4 runs (72 to 216 atoms): 668 to 5,016 s each on 16 vCPUs (Intel Xeon).", "r²SCAN+rVV10 single point of a slab in our DFT code (216 atoms): 2,492 s on 60 vCPUs (Intel Xeon).", "r²SCAN+rVV10 relaxation of a slab in our DFT code (144 atoms): 330 s on 16 vCPUs (AMD EPYC).", "r²SCAN+rVV10 single point of a slab in our DFT code (144 atoms): 245 s on 16 vCPUs (AMD EPYC).", "r²SCAN+rVV10 single point of a slab in our DFT code (72 atoms): 1,086 s on 16 vCPUs (Intel Xeon).", "r²SCAN+rVV10 relaxation of the film that starts from the table's slab in our DFT code (72 atoms): 1,357 s on 16 vCPUs (Intel Xeon).", "r²SCAN+rVV10 single point of the film that starts from the table's slab in our DFT code (72 atoms): 1,307 s on 16 vCPUs (Intel Xeon).", "HSE06 band edges of As₂SO₆, at listed points and over the zone, in our DFT code (18 atoms): 22 s on 16 vCPUs (AMD EPYC)."]}